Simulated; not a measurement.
{"property": "segregation of a dopant, solute or vacancy to a planar fault", "host": "TiN", "host_structure": "rock-salt", "fault": "top of the slip by 1/2[1 -1 0] on (1 1 0)", "guest": "Pt on a site of Ti", "series": ["Guests on sites of Ti at the top of the slip by 1/2[1 -1 0] on (1 1 0) in rock-salt TiN"], "definition": "A segregation energy is that of the cell with the guest at a site, less that with it at the reference, 11.4 Å from the fault's middle. A negative one means that the fault binds the guest. The crystal has slipped by 0.50 of the vector, where its energy is highest, so a negative one lowers the barrier to slip.", "method": "r²SCAN, with plane waves and PAW, in a fixed periodic cell of 120 sites, in which the faults lie 23 Å apart and the guest 7.3 Å from its images. The learned potential PET-MAD, which knows no charge, relaxed 15 starts, with the guest or its neighbours pushed off each site. r²SCAN relaxed every atom, from each ideal site and from a form off it, keeping each start's symmetry, with each atomic plane's centre held sideways. The plane waves faded out smoothly about a cutoff of 570 eV, with Gaussian smearing of 0.2 eV, and energies are taken to zero width. It was relaxed on 4×4×1 k-points, and its energy is on 10×10×2. The DFT code's search for lower electronic states ran on each final structure, on the coarser mesh, and included magnetic ones. PBEsol and RPBE repeated the main sites as single points on r²SCAN's structures, at 480 and 480 eV. The structures were scaled by 0.993 for PBEsol and 1.010 for RPBE, which brings the pure host to that functional's own volume. There is no spin–orbit coupling, and no vibration or temperature. Neighbours are listed out to 2.58 Å, or to 1.22 times the nearest one's distance if that is more.", "known_errors": "These segregation energies haven't been checked against measurements. Wider or longer cells, or denser k-meshes, moved the energies of ten substitutional solutes in nonmagnetic elemental metals by 0.005 eV (5%) on average, and at most by 0.02. Larger cells weren't tried in compounds. A search with three times the starts and no symmetry changed one of 13 cases drawn at random, none of them an interstitial, by over 0.01 eV. That was Ni in TiN, by 0.06, which can leave its site in several directions. A metal's expansion is an estimate, corrected by the finer mesh's stress and a guessed stiffness, and can differ by 0.05 Å from its relaxed structure's.", "doubts": ["Some of these results are doubtful; see the notes after them."], "segregation_energy_on_the_site_nearest_the_fault's_middle_eV": {"r2SCAN": -2.222, "PBEsol": -2.156, "RPBE": -2.0}, "agreement": "The methods agree on the sign. They span 0.222, or 10% of their mean size.", "lowest_site_near_the_fault": {"height_ang": 2.41, "segregation_energy_eV": {"r2SCAN": -2.762, "PBEsol": -2.565, "RPBE": -2.531}}, "sites": [{"height_ang": 1.0, "segregation_energy_eV": {"r2SCAN": -2.222, "PBEsol": -2.156, "RPBE": -2.0}, "r2SCAN": {"without_the_guest": {"neighbours_ang": "1 N at 1.997, 2 N at 2.047, 2 N at 2.116", "bader_charge_e": 1.76}, "neighbours_ang": "1 N at 1.968, 1 N at 2.103, 2 N at 2.336, 1 Ti at 2.519", "move_off_the_site_ang": 0.52, "bader_charge_e": 0.15, "segregation_on_the_coarser_mesh_eV": -2.207}}, {"height_ang": 2.41, "segregation_energy_eV": {"r2SCAN": -2.762, "PBEsol": -2.565, "RPBE": -2.531}, "r2SCAN": {"without_the_guest": {"neighbours_ang": "2 N at 2.065, 2 N at 2.116, 2 N at 2.128", "bader_charge_e": 1.86}, "neighbours_ang": "2 N at 1.999, 2 N at 2.529", "move_off_the_site_ang": 1.31, "bader_charge_e": -0.26, "segregation_on_the_coarser_mesh_eV": -2.736}}, {"height_ang": 3.91, "segregation_energy_eV": {"r2SCAN": -0.112}, "r2SCAN": {"without_the_guest": {"neighbours_ang": "2 N at 2.116, 4 N at 2.124", "bader_charge_e": 1.81}, "neighbours_ang": "2 N at 2.042, 1 N at 2.279, 1 N at 2.292", "move_off_the_site_ang": 0.49, "bader_charge_e": 0.19, "segregation_on_the_coarser_mesh_eV": -0.1}}, {"height_ang": 9.9, "segregation_energy_eV": {"r2SCAN": 0.013}, "r2SCAN": {"without_the_guest": {"neighbours_ang": "6 N at 2.116", "bader_charge_e": 1.83}, "neighbours_ang": "2 N at 2.016, 1 N at 2.320, 1 N at 2.329, 1 Ti at 2.535", "move_off_the_site_ang": 0.56, "bader_charge_e": 0.19, "segregation_on_the_coarser_mesh_eV": 0.057}}, {"height_ang": 11.39, "role": "the reference", "stands_at_eV": 0.0, "r2SCAN": {"without_the_guest": {"neighbours_ang": "6 N at 2.116", "bader_charge_e": 1.83}, "neighbours_ang": "2 N at 2.013, 1 N at 2.328, 1 N at 2.334, 1 Ti at 2.539", "move_off_the_site_ang": 0.58, "bader_charge_e": 0.17}}], "relaxation_volume_at_the_reference_from_the_cell's_pressure_r2SCAN_ang3": 7.6, "clean_fault_r2SCAN": {"energy_mJ_per_m2": 1446, "expansion_along_the_normal_ang": 0.37, "volume_for_each_site_ang3": 9.63}, "perfect_crystal_r2SCAN": {"space_group": "Fm-3m (225)", "unstrained_cell_to_which_the_indices_refer": {"a_ang": 4.232, "b_ang": 4.232, "c_ang": 4.232, "alpha": 90.0, "beta": 90.0, "gamma": 90.0}, "bulk_modulus_at_fixed_shape_and_sites_GPa": 296}, "structures_r2SCAN": {"about": "The atoms are those nearest the guest, in Å from it, with z along the fault's normal.", "cell_ang": [[5.985, -4.232, 0.0], [5.985, 4.232, 0.0], [0.0, -2.116, 22.804]], "at_a_height_of_1.0_ang": ["Pt 0.000 0.000 0.000", "N 0.497 0.002 -1.904", "N -1.106 0.001 1.788", "N 0.570 -2.247 0.280", "N 0.567 2.250 0.282", "Ti -2.505 0.002 0.264", "N 2.026 0.002 1.762", "Ti 0.446 -2.080 -1.716", "Ti 0.445 2.081 -1.717", "Ti -1.061 -2.081 1.693", "Ti -1.059 2.084 1.694", "N -2.582 0.000 -1.742", "Ti 0.480 0.001 3.169", "N -2.501 -2.123 0.268", "N -2.500 2.127 0.268", "Ti 1.917 -2.117 1.685", "Ti 1.918 2.119 1.686", "Ti -1.078 0.002 -3.184", "Ti 3.438 0.001 0.335", "Ti -2.553 -2.121 -1.733", "Ti -2.553 2.124 -1.733", "Ti 1.977 0.000 -3.189", "N 3.409 0.001 -1.703", "N 0.437 -2.113 3.203", "N 0.437 2.116 3.203"], "at_the_reference": ["Pt 0.000 0.000 0.000", "N 1.746 0.004 -1.001", "N -1.746 0.004 -1.001", "N 0.000 -2.230 0.669", "N 0.000 2.236 0.669", "Ti 0.000 0.003 -2.539", "N -1.566 0.003 2.200", "N 1.566 0.003 2.200", "Ti 1.500 -2.111 -0.912", "Ti -1.500 -2.111 -0.912", "Ti -1.500 2.116 -0.911", "Ti 1.500 2.116 -0.911", "Ti 2.974 0.003 0.635", "Ti -2.974 0.003 0.635", "N 0.000 -2.109 -2.426", "N 0.000 2.115 -2.425", "Ti 1.488 -2.085 2.095", "Ti -1.488 -2.085 2.095", "Ti -1.487 2.090 2.095", "Ti 1.487 2.090 2.095", "Ti 0.000 0.002 3.566", "N 2.993 -2.113 0.594", "N -2.993 -2.113 0.594"]}, "notes_on_the_results": {"doubts": ["An atom moved by 1.3 Å, so a defect has left the site by which it's listed.", "The guest lies 0.58 Å off its site at the reference, and not every direction was tried at each site. "]}, "run_times": ["r²SCAN relaxation of the perfect crystal, in the DFT code (2 atoms): 21 s on 8 vCPUs (AMD EPYC).", "r²SCAN single points of the perfect crystal, in the DFT code (30 atoms): 442 s on 8 vCPUs (AMD EPYC).", "r²SCAN relaxations and single points along a slip, in the DFT code, 6 runs (30 atoms): 153 to 212 s each on 16 vCPUs (AMD EPYC).", "a search of a guest's sites and forms on the learned potential PET-MAD (120 atoms): 67 s on 16 vCPUs (Intel Xeon).", "r²SCAN runs of the wide cell without a guest, in the DFT code, 2 runs (120 atoms): 128 to 891 s each on 16 vCPUs (AMD EPYC).", "r²SCAN relaxation and single point of a guest at one site, in the DFT code, 9 runs (120 atoms): 1,235 to 7,682 s each on 16 vCPUs (Intel Xeon).", "r²SCAN relaxation and single point of a guest at one site, in the DFT code (120 atoms): 71 s on one H100.", "PBEsol search for the perfect crystal's volume, in the DFT code (2 atoms): 8 s on 8 vCPUs (AMD EPYC).", "PBEsol single points on r²SCAN's structures, in the DFT code, 3 runs (120 atoms): 500 to 991 s each on 16 vCPUs (AMD EPYC 9755, Intel Xeon).", "RPBE search for the perfect crystal's volume, in the DFT code (2 atoms): 6 s on 8 vCPUs (AMD EPYC).", "RPBE single points on r²SCAN's structures, in the DFT code, 3 runs (120 atoms): 516 to 852 s each on 16 vCPUs (Intel Xeon, Intel Xeon 6975P-C)."]}